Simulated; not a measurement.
{"formula": "Na4MnN3", "space_group": "C2/c", "property": "orbital make-up of the electronic states", "method": {"name": "r²SCAN, with Löwdin's projections of the states", "program": "our DFT code", "known_error": "In our tests on 61 crystals, our DFT code and VASP agreed within 0.05 eV on a centre and 1 point on a share nine times in ten, but another choice of orbitals often changes a share by 10 to 60% of itself, and typically moves a centre by 0.1 eV, or by 0.3 for an early metal's d and 0.7 for a metal's p."}, "notes": ["Our DFT code projects the states on free atoms' orbitals, made orthogonal by Löwdin's method, and our own script averages over energy, so counts and shares are approximate.", "A shell's centre is the mean energy of the middle 80% of its filled states, over all its element's atoms, and its marks are the means around their 10% and 90% points. Its count includes its share of the bonds, so a formally empty shell has one too.", "What a shell has below the lowest energy that is counted, as in the 2s bands of N, O and F, is left out, so its count can be short.", "Energies are from the valence-band top, and states are counted down to −12 eV. A shell may have gaps between its marks, so its centre is a mean and needn't be a level. Weight in a distant band can pull a mark far out, and the centre too.", "The shares of the highest filled and the lowest empty state are means over any states that are degenerate with them. Those within 0.3 eV can differ, since a flatter band nearby can outweigh that state.", "The rest of the states lies in shells that aren't named, such as most elements' outer s, or in no orbital, as between the atoms. Most metals' empty p shells aren't projected on, so their neighbours' counts and shares take in part of that weight.", "The remaining notes are on the crystal's structure and ground state.", "The gap in r²SCAN is typically 20 to 30% too narrow, by our tests."], "values": {"filled_shells": {"Mn 3d": {"electrons_per_atom": 5.2, "centre_eV": -2.87, "lower_mark_eV": -4.2, "upper_mark_eV": -0.3}, "N 2p": {"electrons_per_atom": 4.3, "centre_eV": -2.27, "lower_mark_eV": -3.9, "upper_mark_eV": -0.5}}, "shares_within_0.3_eV_of_the_valence_band_top_percent": {"Mn 3d": 47, "N 2p": 37, "the rest": 16}, "shares_within_0.3_eV_of_the_conduction_band_bottom_percent": {"Mn 3d": 55, "N 2p": 37, "the rest": 9}, "shares_of_the_highest_filled_state_percent": {"Mn 3d": 62, "N 2p": 20, "the rest": 19}, "shares_of_the_lowest_empty_state_percent": {"Mn 3d": 56, "N 2p": 31, "the rest": 13}}, "structure": {"cell": {"a": 10.244, "b": 6.154, "c": 8.563, "beta": 117.35}, "sites": [["Na", "8f", 0.0907, 0.1794, 0.4621], ["Na", "8f", 0.2276, 0.3576, 0.1345], ["Mn", "4e", 0, 0.6178, 0.25], ["N", "4e", 0, 0.8873, 0.25], ["N", "8f", 0.16, 0.487, 0.3435]], "relaxed_in": "r²SCAN", "starting_structure": "a guess, made by putting other elements into another crystal's structure, and relaxing or resizing it with learned potentials"}, "ground_state": {"method": "r²SCAN", "program": "our DFT code", "energy_above_hull_meV_per_atom": 0, "magnetic_order": "none"}, "notes_on_the_results": {"notes": ["The remaining notes are on the crystal's structure and ground state.", "The crystal's relaxation began in space group Cc with 16 atoms in the primitive cell, and ended within 0.03 Å of the higher symmetry of space group C2/c."]}, "run_times": {"this_property": ["Our DFT code, r²SCAN single point with density of states (16 atoms, 5×5×5 k-mesh, 12×12×12 k-mesh for the density of states): 63 s on 16 vCPUs (AMD EPYC)."]}}